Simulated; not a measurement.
{"property": "nucleation of a metal on a surface: a small cluster", "metal": "Bi", "atoms": 2, "substrate": "bare C54-TiSi₂(001)", "series": ["Bi clusters on bare C54-TiSi₂(001), by the number of atoms", "Clusters of 2 atoms on bare C54-TiSi₂(001), by the metal", "Clusters of 2 Bi atoms, by the substrate"], "slab": "The slab was cut from the bulk crystal, with 4 atomic layers. The lowest 2 are held at the bulk's places. Its cell has 96 atoms. This four-layer slab takes a slight (2×1) distortion, which is calculated and not a measured one. This clean face is only metastable. ", "method": "Plane-wave PAW DFT, with a dipole correction, a 3×3 k-mesh and 0.15 eV of Gaussian smearing, from which the energies are extrapolated to none. r²SCAN+rVV10 (cutoff 450 eV) chose the structures. RPBE (420 eV) and PBEsol (420 eV) relaxed those again wherever they give a value, with no wider search. All are on r²SCAN+rVV10's lattice. In the DFT code each final energy had a search for lower electronic states with collinear spins, which doesn't try every magnetic order. There is no spin–orbit, zero-point or thermal term, and no vibrations were calculated. The free atom is in each method's lowest state, which needn't be the real atom's.", "search": "The learned potentials PET-MAD-S v1.6.0 and PET-OMat-S v1.0.0 (with D3) and a third one relaxed 430 random, grown and altered starts, and any that split or came within 4.3 Å of its periodic image was dropped. r²SCAN+rVV10 at 450 eV on a 2×2 k-mesh shifted off Γ began to relax 8 of their low structures, and went on with 4, of which 2 had the full settings. A potential also chose some of the relaxations' steps, but every structure here ends on DFT's own forces (at most 0.06 eV/Å, or 0.08 in the other relaxed methods).", "definitions": "On the learned potentials most of this metal's clusters break bonds of this surface, so flat and heaped ones aren't compared. The energies are of the lowest structure that was met by relaxing clusters onto the surface, and include any reaction, so the binding against free atoms is only a lower bound. A positive binding is a gain.", "known_errors": "This method missed our own marks against measurements. In r²SCAN+rVV10, dimers' binding on metals had a median error of 47% (0.09 eV; always guessing the measured median gives 34%), too strong in 6 of 14, with the right sign in 10 of 11 changes over 0.1 eV. Lone atoms' binding, nearly all on metals, had a median error of 26% (0.53 eV; always guessing the measured median gives 15%), too strong in 21 of 26, with the right sign in 48 of 62 changes over 0.1 eV. Whether the flat cluster of six is the lower gave the observed wetting in 50 of 59 pairs, and wrongly said 'wets' in 9 and 'does not wet' in 0, while guessing that metals alone are wetted gets 50. No nitride, silica or passivated face was among these. A search of twice the effort from another seed, on 5 random pairs of this sort, ended over 0.1 eV lower for 3 of 10 structures and as much higher for 1 (by at most 0.6 eV, or 4% of that one's binding against free atoms).", "doubts": ["Some of these results are doubtful; see the notes after them."], "energies_eV": {"binding per atom, against lone adatoms": {"r²SCAN+rVV10": -0.43, "RPBE": -0.33, "PBEsol": -0.35}, "binding per atom, against free atoms": {"r²SCAN+rVV10": 3.23, "RPBE": 2.67, "PBEsol": 3.59}}, "agreement_on_the_sign": {"binding per atom, against lone adatoms": "all 3 methods agree"}, "structures_in_r²SCAN+rVV10": {"surface_cell_ang": [[12.55, 0.0], [-1.76, 12.49]], "lowest": {"shape": "a line", "raised_atoms": 0, "distances_between_neighbours_ang": [3.36], "each_atom's_nearest_in_the_slab_ang": ["Si 2.68, Si 2.68", "Si 2.70, Ti 2.83, Si 2.96"], "heights_over_the_clean_slab's_highest_atom_but_H_ang": [2.08, 2.3], "largest_move_of_a_slab_atom_but_H_ang": 0.38, "bader_charge_e": -0.56, "atoms'_Hirshfeld_moments_muB": [0.0, 0.0], "moment_of_the_cell_muB": 0.0, "work_function_eV": 3.98, "binding_within_the_cluster_lifted_off_and_frozen_eV": 1.28, "binding_of_that_frozen_cluster_to_the_slab_eV": 5.19, "distance_to_its_periodic_image_ang": 9.7, "atoms_from_its_middle_ang": ["Bi 1.47 -0.80 -0.11", "Bi -1.47 0.80 0.11"], "nearest_slab_atoms_ang": ["Si -0.24 -0.65 -2.16", "Si 3.11 -1.14 -2.21", "Si -0.86 2.17 -2.13", "Ti -2.77 -0.06 -2.25", "Ti 0.97 -3.08 -2.24", "Ti 1.93 1.50 -2.24"]}}, "lone_adatom": {"binding_against_the_free_atom_eV": {"r²SCAN+rVV10": 3.66, "RPBE": 3.0, "PBEsol": 3.94}, "in_r²SCAN+rVV10": {"each_atom's_nearest_in_the_slab_ang": ["Si 2.64, Si 2.64"], "heights_over_the_clean_slab's_highest_atom_but_H_ang": [2.05], "largest_move_of_a_slab_atom_but_H_ang": 0.32, "bader_charge_e": -0.35, "atoms'_Hirshfeld_moments_muB": [0.0], "moment_of_the_cell_muB": 0.0, "work_function_eV": 3.87}}, "free_atom's_unpaired_electrons": {"r²SCAN+rVV10": 3.0, "RPBE": 3.0, "PBEsol": 3.0}, "clean_slab_in_r²SCAN+rVV10": {"work_function_eV": 3.84}, "notes_on_the_results": {"doubts": ["On the learned potentials, bonds of the slab parted under 97% of the clusters of four that were let down on it. Such structures are many, so a lower one may well have been missed, for the lone adatom too."]}, "run_times": ["relaxations with a learned potential, and not DFT, 3 runs (97 to 98 atoms): 7 to 14 s each on one shared H100.", "search for a cluster's structures on the learned potential PET-MAD-S v1.6.0, 2 runs (97 to 98 atoms): 298 to 856 s each on 8 vCPUs (AMD EPYC, Intel Xeon).", "search for a cluster's structures on the learned potential PET-OMat-S v1.0.0, 2 runs (97 to 98 atoms): 88 to 405 s each on 8 vCPUs (AMD EPYC, Intel Xeon).", "r²SCAN+rVV10 points of a first look at a cluster, in the DFT code, 7 runs (97 to 98 atoms): 10 to 13 s each on one H100.", "r²SCAN+rVV10 points of a first look at a cluster (first steps chosen on PET-MAD-S v1.6.0, corrected to them), in the DFT code, 4 runs (97 to 98 atoms): 20 to 21 s each on one H100.", "r²SCAN+rVV10 points of a first look at a cluster (first steps chosen on PET-OMat-S v1.0.0, corrected to them), in the DFT code, 4 runs (97 to 98 atoms): 17 to 22 s each on one H100.", "r²SCAN+rVV10 points that relax a cluster (first steps chosen on PET-MAD-S v1.6.0, corrected to them), in the DFT code, 4 runs (97 to 98 atoms): 15 to 17 s each on one H100.", "r²SCAN+rVV10 points that relax a cluster, with the search for lower states (first steps chosen on PET-OMat-S v1.0.0, corrected to them), in the DFT code, 2 runs (97 to 98 atoms): 47 to 50 s each on one H100.", "r²SCAN+rVV10 points that relax a cluster, with the search for lower states (first steps chosen on PET-MAD-S v1.6.0, corrected to them), in the DFT code (98 atoms): 57 s on one H100.", "RPBE points that relax a cluster, with the search for lower states (first steps chosen on PET-OMat-S v1.0.0, corrected to them), in the DFT code, 2 runs (97 to 98 atoms): 29 to 30 s each on one H100.", "PBEsol points that relax a cluster, with the search for lower states (first steps chosen on PET-OMat-S v1.0.0, corrected to them), in the DFT code, 2 runs (97 to 98 atoms): 27 to 28 s each on one H100.", "r²SCAN+rVV10 single points of a cluster lifted off its slab, with the search for lower states, in the DFT code (2 atoms): 9 s on one H100.", "r²SCAN+rVV10 relaxation of a clean slab (96 atoms): 940 s on 16 vCPUs (AMD EPYC).", "test of whether clusters break a slab's bonds, on the learned potential PET-MAD-S v1.6.0 (100 atoms): 85 s on 4 vCPUs (Intel Xeon).", "test of whether clusters break a slab's bonds, on the learned potential PET-OMat-S v1.0.0 (100 atoms): 56 s on 4 vCPUs (Intel Xeon).", "drawing of a cluster's random starts, 5 runs (97 to 99 atoms): 2 to 4 s each on 4 vCPUs (AMD EPYC, Intel Xeon).", "RPBE relaxation of a clean slab, 2 runs (96 atoms): 62 to 275 s each on 16 vCPUs (AMD EPYC).", "PBEsol relaxation of a clean slab, 2 runs (96 atoms): 104 to 673 s each on 16 vCPUs (Intel Xeon).", "r²SCAN+rVV10 single point of a clean slab, with the search for lower states, in the DFT code (96 atoms): 732 s on 16 vCPUs (AMD EPYC).", "r²SCAN+rVV10 states of a free atom in the DFT code (1 atoms): 44 s on 8 vCPUs (AMD EPYC).", "RPBE single point of a clean slab, with the search for lower states, in the DFT code (96 atoms): 512 s on 16 vCPUs (AMD EPYC).", "RPBE states of a free atom in the DFT code (1 atoms): 14 s on 8 vCPUs (AMD EPYC).", "PBEsol single point of a clean slab, with the search for lower states, in the DFT code (96 atoms): 414 s on 16 vCPUs (Intel Xeon).", "PBEsol states of a free atom in the DFT code (1 atoms): 13 s on 8 vCPUs (AMD EPYC)."]}